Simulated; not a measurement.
{"material": "I-42m Ag₂ZnSnS₄(001) on Amm2 KNbO₃(100)", "family": "junctions of semiconductors and insulators", "design": {"substrate": "KNbO3", "film": "Ag2ZnSnS4", "fit": 1}, "method": "One abrupt interface between two stoichiometric slabs in vacuum, at 0 K, with the film strained to the substrate. Indices are on the axes of each space group's standard setting. Each crystal was relaxed beforehand in r²SCAN+rVV10 in VASP. The learned potential PET-MAD ranked its faces and endings, and with D3 chose the arrangement, and but for magnetic metals and some other magnets set the film's thinning and inner displacements and each slab's far face, which DFT holds as they are. r²SCAN+rVV10 in our DFT code (PAW, 480 eV, dipole correction) relaxed up to 6 Å on each side of the interface, and the same atoms of each slab alone, for up to three pairs of endings. The values are those of the pair with the highest work of separation less the cost of its two cuts, which is the potential's less what the bare slabs gain in DFT. Band edges are those of the unstrained bulk crystals in HSE06, plus any spin–orbit shift from r²SCAN in VASP, lined up by the atoms' potentials in each slab's middle, and followed to the interface along any field there.", "check_against_measurements": {"summary": "The valence offsets were compared with published measurements on 103 pairs, whatever face was measured, and the conduction offsets on 40, many of them derived from measured gaps. They were 0.91 and 0.93 eV off (root mean square). Half of the valence offsets were within 0.38 eV, but 19 missed by over 1 eV, and the worst by 3.9 eV. Sorted afterwards, those with a face that is said to be made neutral by a partly filled plane, or with a warning of a field, did no better than predicting no change, and those with a gap of over 6 eV were about 1.2 eV off. The work and the dipole are unchecked. About a fifth of the library was added after this comparison: most of its magnets, ordered alloys and semimetals, every crystal of over 24 atoms, and those with Pr, Nd or a noble gas.", "properties": {"valence offset": {"bar": "missed, with a mean error in a change of 0.92 eV, against a bar of 0.35 and 1.76 for predicting no change", "least_change_taken_as_resolved": "0.95 eV"}, "conduction offset": {"bar": "missed, with a mean error in a change of 0.70 eV, against a bar of 0.35 and 1.42 for predicting no change", "least_change_taken_as_resolved": "0.95 eV"}}}, "warnings": ["Nothing tests how far the two crystals would react in time, or whether this interface could be grown. Other faces, endings or oxygen contents can give very different values."], "caution": "Some of these results are doubtful; see the notes after them.", "substrate": {"formula": "KNbO3", "space_group": "Amm2", "lattice_lengths_A": [3.965, 5.683, 5.701], "face": "(100)", "cells_in_the_ending": 2, "outer_planes_before_relaxing": "KO, Nb₂O₄ at 2.0 Å", "on_the_relaxed_bare_face": "each element's outermost atom lies at a depth of 0.0 Å for K, 0.1 Å for O and 1.8 Å for Nb", "hse06_gap_eV": 3.29, "r2scan_rvv10_gap_without_spin_orbit_coupling_eV": 2.38, "spin_orbit_coupling_included": true, "bare_ionisation_energy_eV": 5.46, "bare_electron_affinity_eV": 2.17}, "film": {"formula": "Ag2ZnSnS4", "space_group": "I-42m", "lattice_lengths_A": [5.451, 5.451, 12.152], "face": "(001)", "cells_in_the_ending": 1, "outer_planes_before_relaxing": "Ag, S₂ at 1.6 Å (the cut goes through a plane of Ag₂, and leaves it partly filled, with Ag)", "on_the_relaxed_bare_face": "each element's outermost atom lies at a depth of 0.0 Å for Ag, 0.4 Å for S, 1.7 Å for Zn and 1.7 Å for Sn", "note": "The lattice lengths are the unstrained crystal's, and the bare levels the strained film's.", "hse06_gap_eV": 1.32, "r2scan_rvv10_gap_without_spin_orbit_coupling_eV": 0.64, "spin_orbit_coupling_included": true, "bare_ionisation_energy_eV": 5.72, "bare_electron_affinity_eV": 4.4}, "fit": "1 cell of Ag₂ZnSnS₄(001) on 2 of KNbO₃(100), with [100] along [010], in 32.4 Å² and 82 atoms; the film is strained by +4.6% and +4.3% in the plane and −6.0% along its normal", "values": {"valence_offset_eV": 2.08, "conduction_offset_eV": 0.11, "work_of_separation_J_per_m2": 0.48, "shortest_distance_across_A": 2.23, "interface_dipole_eV": 2.34, "alignment": "between types I and II, as the two conduction edges are nearly level"}, "standard_errors": {}, "definitions": {"valence_offset_eV": "The film's valence edge less the substrate's.", "conduction_offset_eV": "The film's conduction edge less the substrate's.", "work_of_separation_J_per_m2": "The energy to part the interface into two relaxed slabs, with the film still strained.", "shortest_distance_across_A": "The shortest distance between an atom of the substrate and one of the film.", "interface_dipole_eV": "How far joining raises the film's levels against the substrate's, from where a common vacuum level puts them."}, "search": ["the learned potential PET-MAD, with D3's dispersion, relaxed 32 placings, and has a work of separation of 0.48 J/m² for this one", "KNbO₃(100) is made neutral by a partly filled outer plane, and ends, before relaxing and in 2 cells of its face, in KO, Nb₂O₄ at 2.0 Å", "Ag₂ZnSnS₄ ends, before relaxing and in one cell of its face, in Ag, S₂ at 1.6 Å (the cut goes through a plane of Ag₂, and leaves it partly filled, with Ag)"], "other_endings": [], "bonding": "shortest distance across 2.23 Å (Ag–O, the film's atom first); contacts within 1.17 times their covalent radii and 0.7 Å of both atoms' shortest: Ag–O 3.1 per nm² at 2.23 Å, S–K 6.2 per nm² at 2.99–3.36 Å", "structure": {"cell_A": [[-4.012, 4.025, 0.0], [-4.038, -4.025, 0.0], [0.0, 0.0, 56.0]], "symbols": "K O Nb O O Nb O O K O K O Nb O O Nb O O K O K O Nb O O Nb O O K O K O Nb O O Nb O O K O K O Nb O O Nb O O O K Ag S S Zn Sn S S Ag Ag S S Zn Sn S S Ag Ag S S Zn Sn S S Ag Ag S S Zn Sn S S Ag", "substrate_atoms": 50, "positions_from_the_learned_potential_A": [[-3.96, 0.06, 6.57], [-5.94, 2.1, 6.67], [-2.01, 2.01, 8.83], [-1.95, 0.15, 8.56], [-3.87, 2.07, 8.56], [-2.05, -2.05, 8.42], [-5.93, 0.02, 8.54], [-4.01, -1.91, 8.54], [-4.02, 0.01, 10.65], [-5.98, -1.95, 10.67], [-8.05, 0.0, 10.63], [-5.96, 2.08, 10.73], [-2.07, 1.95, 12.67], [-1.97, 0.06, 12.67], [-3.95, 2.06, 12.67], [-2.09, -2.08, 12.67], [-5.99, 0.06, 12.67], [-3.97, -1.97, 12.67], [-4.04, -0.01, 14.66], [-5.98, -1.95, 14.66], [-0.01, -0.01, 14.66], [-1.96, -1.95, 14.66], [-2.07, 1.95, 16.64], [-1.97, 0.06, 16.64], [-3.95, 2.06, 16.64], [-2.09, -2.08, 16.64], [-5.99, 0.06, 16.64], [-3.97, -1.97, 16.64], [-4.04, -0.01, 18.62], [-5.98, -1.95, 18.62], [-0.01, -0.01, 18.62], [-1.96, -1.95, 18.62], [-2.07, 1.95, 20.6], [-1.97, 0.06, 20.6], [-3.95, 2.06, 20.6], [-2.09, -2.08, 20.6], [-5.99, 0.06, 20.6], [-3.97, -1.97, 20.6], [-4.03, -0.0, 22.64], [-5.98, -1.96, 22.59], [-8.05, -0.0, 22.62], [-1.94, -1.92, 22.59], [-2.06, 1.95, 24.78], [-1.92, 0.02, 24.75], [-3.99, 2.09, 24.71], [-6.05, 1.98, 24.44], [-5.98, 0.14, 24.63], [-3.89, -1.96, 24.66], [-5.89, -1.78, 26.54], [-4.06, 3.91, 26.76], [-4.3, 3.44, 49.43], [-2.59, -0.57, 49.1], [-6.03, -0.61, 49.1], [-2.29, 1.42, 47.76], [-6.32, 1.42, 47.73], [-4.36, -2.62, 46.4], [-4.27, 1.44, 46.4], [-4.31, -0.59, 44.85], [-4.3, 3.43, 44.85], [-6.33, -0.55, 43.32], [-2.3, -0.63, 43.32], [-6.33, 1.42, 42.0], [-2.3, 1.42, 42.0], [-4.35, 1.42, 40.67], [-4.29, -2.6, 40.67], [-4.3, 3.43, 39.14], [-4.31, -0.59, 39.14], [-2.3, -0.55, 37.61], [-6.32, -0.63, 37.61], [-2.3, 1.42, 36.28], [-6.33, 1.42, 36.29], [-4.36, -2.61, 34.96], [-4.27, 1.42, 34.96], [-4.31, -0.59, 33.43], [-4.3, 3.43, 33.43], [-6.32, -0.56, 31.89], [-2.31, -0.59, 31.9], [-6.27, 1.45, 30.6], [-2.31, 1.43, 30.53], [-4.37, 1.58, 29.16], [-4.24, -2.65, 29.35], [-4.76, -0.53, 28.02]], "relaxed_positions_A": [[-3.96, 0.06, 6.57], [-5.94, 2.1, 6.67], [-2.01, 2.01, 8.83], [-1.95, 0.15, 8.56], [-3.87, 2.07, 8.56], [-2.05, -2.05, 8.42], [-5.93, 0.02, 8.54], [-4.01, -1.91, 8.54], [-4.02, 0.01, 10.65], [-5.98, -1.95, 10.67], [-8.05, 0.0, 10.63], [-5.96, 2.08, 10.73], [-2.07, 1.95, 12.67], [-1.97, 0.06, 12.67], [-3.95, 2.06, 12.67], [-2.09, -2.08, 12.67], [-5.99, 0.06, 12.67], [-3.97, -1.97, 12.67], [-4.04, -0.01, 14.66], [-5.98, -1.95, 14.66], [-0.01, -0.01, 14.66], [-1.96, -1.95, 14.66], [-2.07, 1.95, 16.64], [-1.97, 0.06, 16.64], [-3.95, 2.06, 16.64], [-2.09, -2.08, 16.64], [-5.99, 0.06, 16.64], [-3.97, -1.97, 16.64], [-4.04, -0.01, 18.62], [-5.98, -1.95, 18.62], [-0.01, -0.01, 18.62], [-1.96, -1.95, 18.62], [-2.07, 1.95, 20.6], [-1.97, 0.06, 20.6], [-3.95, 2.06, 20.6], [-2.09, -2.08, 20.6], [-5.99, 0.06, 20.6], [-3.97, -1.97, 20.6], [-4.03, -0.01, 22.65], [-5.98, -1.96, 22.58], [-8.05, -0.0, 22.63], [-1.95, -1.93, 22.59], [-2.05, 1.96, 24.77], [-1.92, 0.02, 24.75], [-3.99, 2.08, 24.7], [-6.05, 1.98, 24.44], [-5.98, 0.13, 24.62], [-3.89, -1.96, 24.66], [-5.89, -1.76, 26.53], [-4.05, 3.9, 26.74], [-4.33, 3.44, 49.42], [-2.62, -0.57, 49.08], [-6.06, -0.61, 49.08], [-2.32, 1.42, 47.74], [-6.35, 1.42, 47.71], [-4.39, -2.62, 46.38], [-4.3, 1.45, 46.38], [-4.34, -0.59, 44.84], [-4.33, 3.43, 44.84], [-6.36, -0.55, 43.3], [-2.32, -0.63, 43.3], [-6.35, 1.42, 41.98], [-2.33, 1.43, 41.98], [-4.38, 1.42, 40.66], [-4.32, -2.6, 40.66], [-4.33, 3.43, 39.12], [-4.34, -0.59, 39.13], [-2.33, -0.55, 37.59], [-6.35, -0.63, 37.59], [-2.33, 1.42, 36.27], [-6.35, 1.43, 36.27], [-4.39, -2.61, 34.95], [-4.3, 1.43, 34.94], [-4.34, -0.59, 33.41], [-4.33, 3.43, 33.41], [-6.35, -0.58, 31.87], [-2.34, -0.61, 31.89], [-6.29, 1.43, 30.58], [-2.33, 1.41, 30.52], [-4.38, 1.57, 29.14], [-4.26, -2.66, 29.32], [-4.79, -0.52, 28.03]], "largest_force_eV_per_A": 0.052}, "notes_on_the_results": {"known_limit": "Our DFT code often warns that a k-mesh, which is shifted off Γ, lacks the crystal's symmetry. For 107 bulk crystals with that warning, the HSE06 gaps were within 0.1 eV of VASP's. Its effect on the slabs is untested. ", "warnings": ["KNbO₃'s bare levels, and so the dipole, are those of its partly filled plane, and may be far from a real surface's. So may the line-up, where the crystals hardly bond.", "Ag₂ZnSnS₄'s bare levels, and so the dipole, are those of its partly filled plane, and may be far from a real surface's. So may the line-up, where the crystals hardly bond."]}, "run_times": ["structure search with the learned potential PET-MAD and D3 (82 atoms): 113 s on 16 vCPUs (Intel Xeon).", "r²SCAN+rVV10 potentials and edges of a bulk crystal in our DFT code, 2 runs (5 to 8 atoms): 5 to 8 s each on 16 vCPUs (AMD EPYC, Intel Xeon).", "HSE06 band edges of a bulk crystal in our DFT code, 2 runs (5 to 8 atoms): 6 to 12 s each on 16 vCPUs (AMD EPYC).", "r²SCAN+rVV10 relaxation of a slab in our DFT code, 3 runs (32 to 82 atoms): 67 to 326 s each on 16 vCPUs (Intel Xeon).", "r²SCAN+rVV10 single point of a slab in our DFT code, 3 runs (32 to 82 atoms): 25 to 213 s each on 16 vCPUs (Intel Xeon)."]}